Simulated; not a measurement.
{"material": "P2₁3 FeSi(110) on Fm-3m Mg₂Ge(110)", "family": "junctions of semiconductors and insulators", "design": {"substrate": "Mg2Ge", "film": "FeSi", "fit": 1}, "method": "One abrupt interface between two stoichiometric slabs in vacuum, at 0 K, with the film strained to the substrate. Indices are on the axes of each space group's standard setting. Each crystal was relaxed beforehand in r²SCAN+rVV10 in VASP. The learned potential PET-MAD ranked its faces and endings, and with D3 chose the arrangement, and but for magnetic metals and some other magnets set the film's thinning and inner displacements and each slab's far face, which DFT holds as they are. r²SCAN+rVV10 in our DFT code (PAW, 480 eV, dipole correction) relaxed up to 6 Å on each side of the interface, and the same atoms of each slab alone, for up to three pairs of endings. The values are those of the pair with the highest work of separation less the cost of its two cuts, which is the potential's less what the bare slabs gain in DFT. Band edges are those of the unstrained bulk crystals in HSE06, plus any spin–orbit shift from r²SCAN in VASP, lined up by the atoms' potentials in each slab's middle, and followed to the interface along any field there.", "check_against_measurements": {"summary": "The valence offsets were compared with published measurements on 103 pairs, whatever face was measured, and the conduction offsets on 40, many of them derived from measured gaps. They were 0.91 and 0.93 eV off (root mean square). Half of the valence offsets were within 0.38 eV, but 19 missed by over 1 eV, and the worst by 3.9 eV. Sorted afterwards, those with a face that is said to be made neutral by a partly filled plane, or with a warning of a field, did no better than predicting no change, and those with a gap of over 6 eV were about 1.2 eV off. The work and the dipole are unchecked. About a fifth of the library was added after this comparison: most of its magnets, ordered alloys and semimetals, every crystal of over 24 atoms, and those with Pr, Nd or a noble gas.", "properties": {"valence offset": {"bar": "missed, with a mean error in a change of 0.92 eV, against a bar of 0.35 and 1.76 for predicting no change", "least_change_taken_as_resolved": "0.95 eV"}, "conduction offset": {"bar": "missed, with a mean error in a change of 0.70 eV, against a bar of 0.35 and 1.42 for predicting no change", "least_change_taken_as_resolved": "0.95 eV"}}}, "known_limit": "Our DFT code often warns that a k-mesh, which is shifted off Γ, lacks the crystal's symmetry. For 107 bulk crystals with that warning, the HSE06 gaps were within 0.1 eV of VASP's. Its effect on the slabs is untested.", "warnings": ["FeSi is taken to have no magnetic order, and so has no spin here, whether or not r²SCAN would give it a moment.", "Nothing tests how far the two crystals would react in time, or whether this interface could be grown. Other faces, endings or oxygen contents can give very different values."], "caution": "Some of these results are doubtful; see the notes after them.", "substrate": {"formula": "Mg2Ge", "space_group": "Fm-3m", "lattice_lengths_A": [6.343, 6.343, 6.343], "face": "(110)", "cells_in_the_ending": 1, "outer_planes_before_relaxing": "Mg₂Ge, Mg₂Ge at 2.2 Å", "on_the_relaxed_bare_face": "each element's outermost atom lies at a depth of 0.0 Å for Ge and 0.1 Å for Mg", "hse06_gap_eV": 0.42, "r2scan_rvv10_gap_without_spin_orbit_coupling_eV": 0.39, "spin_orbit_coupling_included": true, "bare_ionisation_energy_eV": 4.12, "bare_electron_affinity_eV": 3.7}, "film": {"formula": "FeSi", "space_group": "P2_13", "lattice_lengths_A": [4.399, 4.399, 4.399], "face": "(110)", "cells_in_the_ending": 1, "outer_planes_before_relaxing": "Si, FeSi at 0.6 Å, Fe₂ at 1.3 Å, FeSi at 2.1 Å", "on_the_relaxed_bare_face": "each element's outermost atom lies at a depth of 0.0 Å for Si and 0.6 Å for Fe", "note": "The lattice lengths are the unstrained crystal's, and the bare levels the strained film's.", "hse06_gap_eV": 1.46, "r2scan_rvv10_gap_without_spin_orbit_coupling_eV": 0.33, "spin_orbit_coupling_included": false, "bare_ionisation_energy_eV": 5.98, "bare_electron_affinity_eV": 4.52}, "fit": "1 cell of FeSi(110) on 1 of Mg₂Ge(110), with [001] along [1-10], in 28.4 Å² and 94 atoms; the film is strained by +2.0% and +2.0% in the plane and −1.1% along its normal", "values": {"valence_offset_eV": -0.21, "conduction_offset_eV": 0.82, "work_of_separation_J_per_m2": 2.61, "shortest_distance_across_A": 2.48, "interface_dipole_eV": 1.64, "alignment": "straddling (type I), with the lower conduction edge in Mg₂Ge and the higher valence edge in Mg₂Ge"}, "standard_errors": {}, "definitions": {"valence_offset_eV": "The film's valence edge less the substrate's.", "conduction_offset_eV": "The film's conduction edge less the substrate's.", "work_of_separation_J_per_m2": "The energy to part the interface into two relaxed slabs, with the film still strained.", "shortest_distance_across_A": "The shortest distance between an atom of the substrate and one of the film.", "interface_dipole_eV": "How far joining raises the film's levels against the substrate's, from where a common vacuum level puts them."}, "search": ["the learned potential PET-MAD, with D3's dispersion, relaxed 32 placings, and has a work of separation of 2.61 J/m² for this one", "Mg₂Ge ends, before relaxing and in one cell of its face, in Mg₂Ge, Mg₂Ge at 2.2 Å", "FeSi ends, before relaxing and in one cell of its face, in Si, FeSi at 0.6 Å, Fe₂ at 1.3 Å, FeSi at 2.1 Å", "FeSi is chiral, and the search may have laid it in either hand"], "other_endings": [], "bonding": "shortest distance across 2.48 Å (Si–Ge, the film's atom first); contacts within 1.17 times their covalent radii and 0.7 Å of both atoms' shortest: Si–Ge 3.5 per nm² at 2.48 Å, Fe–Mg 14.1 per nm² at 2.49–2.93 Å, Si–Mg 10.5 per nm² at 2.66–2.86 Å, Fe–Ge 7.0 per nm² at 2.71–2.74 Å", "structure": {"cell_A": [[4.485, 0.0, 0.0], [0.0, 6.342, 0.0], [0.0, 0.0, 60.48]], "symbols": "Mg Mg Ge Mg Mg Ge Mg Mg Ge Mg Mg Ge Mg Mg Ge Mg Mg Ge Mg Mg Ge Mg Mg Ge Mg Mg Ge Mg Mg Ge Si Fe Si Fe Fe Fe Si Si Si Fe Si Fe Fe Fe Si Si Si Fe Si Fe Fe Fe Si Si Si Fe Si Fe Fe Fe Si Si Si Fe Si Fe Fe Fe Si Si Si Fe Si Fe Fe Fe Si Si Si Fe Si Fe Fe Fe Si Si Si Fe Si Fe Fe Fe Si Si", "substrate_atoms": 30, "positions_from_the_learned_potential_A": [[0.0, 4.63, 7.56], [0.0, 1.71, 7.56], [2.24, 3.17, 7.47], [2.24, 1.61, 9.72], [2.24, 4.73, 9.72], [0.0, 0.0, 9.68], [0.0, 4.76, 11.98], [0.0, 1.59, 11.98], [2.24, 3.17, 11.98], [2.24, 1.59, 14.22], [2.24, 4.76, 14.22], [0.0, 0.0, 14.22], [0.0, 4.76, 16.47], [0.0, 1.59, 16.47], [2.24, 3.17, 16.47], [2.24, 1.59, 18.71], [2.24, 4.76, 18.71], [0.0, 0.0, 18.71], [0.0, 4.76, 20.95], [0.0, 1.59, 20.95], [2.24, 3.17, 20.95], [2.24, 1.59, 23.18], [2.25, 4.76, 23.17], [0.01, 6.33, 23.23], [0.03, 4.74, 25.49], [4.46, 1.61, 25.42], [2.26, 3.2, 25.36], [2.13, 1.74, 27.55], [2.32, 4.82, 27.8], [0.11, 6.29, 27.83], [2.34, 5.48, 53.01], [0.12, 6.03, 52.44], [1.39, 1.59, 52.39], [3.62, 2.1, 51.8], [1.39, 3.8, 51.66], [2.39, 6.25, 50.91], [3.69, 4.3, 51.15], [0.03, 0.58, 50.39], [2.28, 2.21, 50.02], [0.14, 2.92, 49.46], [1.47, 4.75, 49.45], [3.61, 5.35, 48.75], [1.36, 0.6, 48.59], [2.39, 3.04, 47.91], [3.71, 1.18, 47.92], [0.03, 3.77, 47.36], [2.27, 5.34, 46.94], [0.15, 6.08, 46.39], [1.47, 1.59, 46.38], [3.6, 2.19, 45.68], [1.36, 3.75, 45.55], [2.39, 6.21, 44.84], [3.71, 4.35, 44.85], [0.03, 0.6, 44.29], [2.27, 2.17, 43.87], [0.15, 2.91, 43.31], [1.47, 4.76, 43.3], [3.6, 5.36, 42.61], [1.36, 0.58, 42.47], [2.39, 3.03, 41.77], [3.71, 1.18, 41.77], [0.03, 3.77, 41.21], [2.27, 5.34, 40.79], [0.15, 6.08, 40.23], [1.47, 1.59, 40.22], [3.6, 2.19, 39.53], [1.36, 3.75, 39.39], [2.39, 6.21, 38.69], [3.71, 4.35, 38.7], [0.03, 0.6, 38.13], [2.27, 2.17, 37.71], [0.15, 2.91, 37.15], [1.47, 4.76, 37.15], [3.6, 5.36, 36.45], [1.36, 0.58, 36.32], [2.39, 3.03, 35.61], [3.71, 1.18, 35.62], [0.03, 3.77, 35.06], [2.27, 5.34, 34.64], [0.15, 6.07, 34.08], [1.46, 1.59, 34.09], [3.61, 2.17, 33.41], [1.36, 3.77, 33.25], [2.39, 6.2, 32.52], [3.71, 4.35, 32.54], [0.05, 0.56, 31.99], [2.23, 2.15, 31.65], [0.14, 2.88, 31.09], [1.47, 4.8, 30.9], [3.63, 5.34, 30.22], [1.33, 0.63, 30.12], [2.37, 3.08, 29.61], [3.6, 1.2, 29.7], [0.1, 3.57, 28.98]], "relaxed_positions_A": [[0.0, 4.63, 7.56], [0.0, 1.71, 7.56], [2.24, 3.17, 7.47], [2.24, 1.61, 9.72], [2.24, 4.73, 9.72], [0.0, 0.0, 9.68], [0.0, 4.76, 11.98], [0.0, 1.59, 11.98], [2.24, 3.17, 11.98], [2.24, 1.59, 14.22], [2.24, 4.76, 14.22], [0.0, 0.0, 14.22], [0.0, 4.76, 16.47], [0.0, 1.59, 16.47], [2.24, 3.17, 16.47], [2.24, 1.59, 18.71], [2.24, 4.76, 18.71], [0.0, 0.0, 18.71], [0.0, 4.76, 20.95], [0.0, 1.59, 20.95], [2.24, 3.17, 20.95], [2.24, 1.59, 23.18], [2.24, 4.75, 23.18], [0.0, 6.33, 23.23], [0.03, 4.75, 25.51], [4.44, 1.61, 25.42], [2.24, 3.19, 25.37], [2.17, 1.7, 27.58], [2.3, 4.8, 27.84], [0.09, 6.28, 27.87], [2.35, 5.5, 53.08], [0.12, 6.04, 52.51], [1.4, 1.61, 52.46], [3.63, 2.11, 51.87], [1.4, 3.81, 51.72], [2.4, 6.27, 50.97], [3.7, 4.32, 51.21], [0.04, 0.59, 50.45], [2.29, 2.22, 50.08], [0.14, 2.93, 49.53], [1.48, 4.77, 49.52], [3.61, 5.37, 48.81], [1.37, 0.61, 48.65], [2.39, 3.05, 47.98], [3.71, 1.19, 47.98], [0.03, 3.79, 47.43], [2.27, 5.36, 47.01], [0.15, 6.1, 46.45], [1.48, 1.61, 46.44], [3.61, 2.2, 45.75], [1.37, 3.77, 45.61], [2.4, 6.22, 44.91], [3.72, 4.37, 44.92], [0.03, 0.62, 44.35], [2.27, 2.19, 43.93], [0.15, 2.93, 43.37], [1.48, 4.78, 43.37], [3.61, 5.37, 42.67], [1.37, 0.6, 42.53], [2.4, 3.05, 41.83], [3.72, 1.19, 41.84], [0.03, 3.79, 41.27], [2.27, 5.36, 40.86], [0.15, 6.1, 40.3], [1.48, 1.61, 40.29], [3.61, 2.2, 39.6], [1.37, 3.77, 39.46], [2.4, 6.22, 38.76], [3.72, 4.37, 38.76], [0.03, 0.62, 38.2], [2.27, 2.19, 37.78], [0.15, 2.93, 37.22], [1.48, 4.78, 37.21], [3.61, 5.37, 36.52], [1.37, 0.6, 36.38], [2.4, 3.05, 35.68], [3.72, 1.19, 35.69], [0.03, 3.79, 35.12], [2.27, 5.36, 34.7], [0.15, 6.08, 34.14], [1.46, 1.62, 34.15], [3.61, 2.18, 33.47], [1.37, 3.78, 33.31], [2.39, 6.22, 32.57], [3.71, 4.36, 32.59], [0.06, 0.58, 32.05], [2.23, 2.18, 31.71], [0.15, 2.9, 31.14], [1.48, 4.81, 30.94], [3.64, 5.34, 30.27], [1.32, 0.64, 30.18], [2.37, 3.06, 29.65], [3.59, 1.21, 29.77], [0.09, 3.54, 29.03]], "largest_force_eV_per_A": 0.015}, "notes_on_the_results": {"warnings": ["Alone, the slab of FeSi has states deep in its gap, as a face that isn't fully reconstructed does. Its bare levels, the dipole and the work may therefore be far from a real surface's, and so may the line-up where the crystals hardly bond."]}, "run_times": ["structure search with the learned potential PET-MAD and D3 (94 atoms): 211 s on 16 vCPUs (AMD EPYC).", "r²SCAN+rVV10 potentials and edges of a bulk crystal in our DFT code, 2 runs (3 to 8 atoms): 4 to 6 s each on 16 vCPUs (AMD EPYC).", "HSE06 band edges of a bulk crystal in our DFT code, 2 runs (3 to 8 atoms): 9 to 10 s each on 16 vCPUs (AMD EPYC).", "r²SCAN+rVV10 relaxation of a slab in our DFT code, 3 runs (30 to 94 atoms): 45 to 396 s each on 16 vCPUs (AMD EPYC, Intel Xeon).", "r²SCAN+rVV10 single point of a slab in our DFT code, 3 runs (30 to 94 atoms): 27 to 360 s each on 16 vCPUs (Intel Xeon)."]}